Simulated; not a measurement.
{"material": "I4/mmm TiAl₃(112) on P6₃mc ZnO(11-20)", "family": "metals on semiconductors and insulators", "design": {"substrate": "ZnO", "film": "TiAl3", "fit": 1}, "method": "One abrupt interface between two stoichiometric slabs in vacuum, at 0 K, with the film strained to the substrate. Indices are on the axes of each space group's standard setting. Each crystal was relaxed beforehand in r²SCAN+rVV10 in VASP. The learned potential PET-MAD ranked its faces and endings, and with D3 chose the arrangement, and but for magnetic metals and some other magnets set the film's thinning and inner displacements and each slab's far face, which DFT holds as they are. r²SCAN+rVV10 in our DFT code (PAW, 480 eV, dipole correction) relaxed up to 6 Å on each side of the interface, and the same atoms of each slab alone, for up to three pairs of endings. The values are those of the pair with the highest work of separation less the cost of its two cuts, which is the potential's less what the bare slabs gain in DFT. Band edges are those of the unstrained bulk crystals in HSE06, plus any spin–orbit shift from r²SCAN in VASP, lined up by the atoms' potentials in each slab's middle, and followed to the interface along any field there.", "check_against_measurements": {"summary": "The barriers were compared with published measurements on 249 pairs, whatever face was measured and with a pair's two barriers related by its measured gap, and were 0.45 eV off for electrons and 0.53 for holes (root mean square), with the largest misses on wide gaps. Their differences between two substrates under one metal beat predicting none, though for electrons only narrowly without the gaps of over 5 eV, but those between two metals on one substrate didn't: they were 0.44 eV off against 0.38, though 70% of those measured at 0.2 eV or more had the right sign. The works were compared with those of 62 pairs, mostly from liquid drops on ceramics or glass and then raised by 28% (the median by which the solid metals' calculated surface energies exceed their liquids' measured surface tensions), and were 0.76 J/m² too high on average, most of all on nitrides, SiC and diamond, and their differences were worse than predicting none (1.04 against 0.54 J/m²). The dipole is unchecked. Where two metals' barriers were calculated to differ by 0.65 eV or more, the measured difference was typically a third of that, so a ranking of metals is the calculation's, and may not hold in real contacts. The 25 electron barriers that were calculated at 0.6 eV or less, with 1.5 eV or more for holes, were 0.5 eV too low on average. About a fifth of the library was added after this comparison: most of its magnets, ordered alloys and semimetals, every crystal of over 24 atoms, and those with Pr, Nd or a noble gas. Eleven electron barriers with those metals, seven of them Cr's, were then 0.77 eV off, or 0.43 without Cr on BN, which was 2.2 eV too low. Three more were stopped unfinished.", "properties": {"electron barrier": {"bar": "missed, with an error in a change of substrate of 0.63 eV, against a bar of 0.40 and 1.31 for predicting no change", "least_change_taken_as_resolved": "0.65 eV"}, "hole barrier": {"bar": "missed, with an error in a change of substrate of 0.80 eV, against a bar of 0.40 and 1.71 for predicting no change", "least_change_taken_as_resolved": "0.8 eV"}}, "failed": {"a barrier's change between two metals on one substrate": "an error of 0.44 eV, against a bar of 0.40 and 0.38 for predicting no change", "work of separation": "an error in a change of 1.04 J/m², against a bar of 0.45 and 0.54 for predicting no change"}}, "known_limit": "Against measurements of liquid metals on crystals with a gap, this method's works of separation did worse than predicting no change. They are those of ideal, clean faces, and can be many times the measured ones, above all on diamond, SiC and nitrides.", "warnings": ["Nothing tests how far the two crystals would react in time, or whether this interface could be grown. Other faces, endings or oxygen contents can give very different values."], "caution": "Some of these results are doubtful; see the notes after them.", "substrate": {"formula": "ZnO", "space_group": "P6_3mc", "lattice_lengths_A": [3.232, 3.232, 5.202], "face": "(11-20)", "cells_in_the_ending": 1, "outer_planes_before_relaxing": "Zn₂O₂, Zn₂O₂ at 1.6 Å", "on_the_relaxed_bare_face": "each element's outermost atom lies at a depth of 0.0 Å for O and 0.2 Å for Zn", "hse06_gap_eV": 2.52, "r2scan_rvv10_gap_without_spin_orbit_coupling_eV": 1.19, "spin_orbit_coupling_included": true, "bare_ionisation_energy_eV": 7.15, "bare_electron_affinity_eV": 4.62}, "film": {"formula": "TiAl3", "space_group": "I4/mmm", "lattice_lengths_A": [3.816, 3.816, 8.548], "face": "(112)", "cells_in_the_ending": 1, "outer_planes_before_relaxing": "TiAl₃, TiAl₃ at 2.3 Å", "on_the_relaxed_bare_face": "each element's outermost atom lies at a depth of 0.0 Å for Al and 0.1 Å for Ti", "note": "The lattice lengths are the unstrained crystal's, and the bare levels the strained film's.", "bare_work_function_eV": 4.16}, "fit": "1 cell of TiAl₃(112) on 1 of ZnO(11-20), with [11-1] along [0001], in 29.1 Å² and 80 atoms; the film is strained by +3.7% and +2.9% in the plane and −0.8% along its normal", "values": {"electron_barrier_eV": -0.1, "hole_barrier_eV": 2.62, "work_of_separation_J_per_m2": 2.43, "shortest_distance_across_A": 1.85, "interface_dipole_eV": -0.37}, "standard_errors": {"electron_barrier_eV": 0.2, "hole_barrier_eV": 0.2, "interface_dipole_eV": 0.2}, "definitions": {"electron_barrier_eV": "The substrate's conduction edge less the Fermi level.", "hole_barrier_eV": "The Fermi level less the substrate's valence edge.", "work_of_separation_J_per_m2": "The energy to part the interface into two relaxed slabs, with the film still strained.", "shortest_distance_across_A": "The shortest distance between an atom of the substrate and one of the film.", "interface_dipole_eV": "How far joining raises the film's levels against the substrate's, from where a common vacuum level puts them.", "standard_errors": "Rough allowances for tied endings, a field in a slab, charge in r²SCAN's bands or a semimetal's gap on the k-mesh. They aren't statistical, and leave out the method's own error."}, "search": ["the learned potential PET-MAD, with D3's dispersion, relaxed 32 placings, and has a work of separation of 2.50 J/m² for this one", "ZnO ends, before relaxing and in one cell of its face, in Zn₂O₂, Zn₂O₂ at 1.6 Å", "TiAl₃ ends, before relaxing and in one cell of its face, in TiAl₃, TiAl₃ at 2.3 Å"], "other_endings": [], "bonding": "shortest distance across 1.85 Å (Al–O, the film's atom first); contacts within 1.17 times their covalent radii and 0.7 Å of both atoms' shortest: Al–O 3.4 per nm² at 1.85 Å, Ti–O 3.4 per nm² at 1.94 Å, Al–Zn 6.9 per nm² at 2.47 Å", "structure": {"cell_A": [[5.202, 0.0, 0.0], [0.0, 5.598, 0.0], [0.0, 0.0, 48.0]], "symbols": "Zn Zn O O Zn Zn O O Zn Zn O O Zn Zn O O Zn Zn O O Zn Zn O O Zn Zn O O Zn Zn O O Zn Zn O O Zn Zn O O Zn Zn O O Zn Zn O O Zn Zn O O Zn Zn O O Ti Al Al Al Ti Al Al Al Ti Al Al Al Ti Al Al Al Ti Al Al Al Ti Al Al Al", "substrate_atoms": 56, "positions_from_the_learned_potential_A": [[5.06, 0.71, 7.1], [2.47, 4.9, 7.1], [3.24, 0.98, 6.86], [0.64, 4.63, 6.86], [5.2, 3.69, 8.43], [2.6, 1.91, 8.43], [3.23, 3.76, 8.48], [0.63, 1.84, 8.48], [5.19, 0.92, 10.11], [2.59, 4.68, 10.11], [3.22, 0.95, 10.07], [0.62, 4.65, 10.08], [0.0, 3.73, 11.7], [2.6, 1.87, 11.7], [3.23, 3.73, 11.7], [0.63, 1.87, 11.7], [0.0, 0.93, 13.31], [2.6, 4.66, 13.31], [3.23, 0.93, 13.31], [0.63, 4.66, 13.31], [0.0, 3.73, 14.93], [2.6, 1.87, 14.93], [3.23, 3.73, 14.93], [0.63, 1.87, 14.93], [0.0, 0.93, 16.55], [2.6, 4.66, 16.55], [3.23, 0.93, 16.55], [0.63, 4.66, 16.55], [0.0, 3.73, 18.16], [2.6, 1.87, 18.16], [3.23, 3.73, 18.16], [0.63, 1.87, 18.16], [0.0, 0.93, 19.78], [2.6, 4.66, 19.78], [3.23, 0.93, 19.78], [0.63, 4.66, 19.78], [0.0, 3.73, 21.39], [2.6, 1.87, 21.39], [3.23, 3.73, 21.39], [0.63, 1.87, 21.39], [5.19, 0.93, 22.98], [2.6, 4.66, 22.99], [3.22, 0.92, 23.01], [0.62, 4.67, 23.02], [5.17, 3.72, 24.58], [2.57, 1.87, 24.58], [3.2, 3.72, 24.64], [0.6, 1.87, 24.62], [5.17, 0.94, 26.2], [2.56, 4.63, 26.25], [3.2, 0.89, 26.2], [0.59, 4.68, 26.21], [5.19, 3.85, 27.81], [2.63, 1.7, 27.81], [3.18, 3.66, 27.87], [0.6, 1.92, 27.8], [2.95, 4.9, 41.05], [3.23, 2.1, 41.14], [0.43, 0.64, 41.1], [0.43, 3.55, 41.1], [1.51, 2.1, 38.92], [1.49, 4.89, 38.81], [4.1, 3.51, 38.86], [4.1, 0.68, 38.86], [0.01, 4.89, 36.6], [0.01, 2.09, 36.6], [2.61, 0.7, 36.6], [2.61, 3.49, 36.6], [3.73, 2.09, 34.34], [3.73, 4.89, 34.34], [1.13, 3.5, 34.34], [1.12, 0.69, 34.34], [2.24, 4.85, 32.05], [2.21, 2.06, 32.12], [4.84, 0.68, 32.13], [4.79, 3.42, 32.08], [0.72, 1.99, 29.74], [0.59, 4.84, 29.99], [3.22, 3.52, 29.75], [3.3, 0.72, 30.0]], "relaxed_positions_A": [[5.06, 0.71, 7.1], [2.47, 4.9, 7.1], [3.24, 0.98, 6.86], [0.64, 4.63, 6.86], [5.2, 3.69, 8.43], [2.6, 1.91, 8.43], [3.23, 3.76, 8.48], [0.63, 1.84, 8.48], [5.19, 0.92, 10.11], [2.59, 4.68, 10.11], [3.22, 0.95, 10.07], [0.62, 4.65, 10.08], [0.0, 3.73, 11.7], [2.6, 1.87, 11.7], [3.23, 3.73, 11.7], [0.63, 1.87, 11.7], [0.0, 0.93, 13.31], [2.6, 4.66, 13.31], [3.23, 0.93, 13.31], [0.63, 4.66, 13.31], [0.0, 3.73, 14.93], [2.6, 1.87, 14.93], [3.23, 3.73, 14.93], [0.63, 1.87, 14.93], [0.0, 0.93, 16.55], [2.6, 4.66, 16.55], [3.23, 0.93, 16.55], [0.63, 4.66, 16.55], [0.0, 3.73, 18.16], [2.6, 1.87, 18.16], [3.23, 3.73, 18.16], [0.63, 1.87, 18.16], [0.0, 0.93, 19.78], [2.6, 4.66, 19.78], [3.23, 0.93, 19.78], [0.63, 4.66, 19.78], [0.0, 3.73, 21.39], [2.6, 1.87, 21.39], [3.23, 3.73, 21.39], [0.63, 1.87, 21.39], [5.2, 0.93, 22.99], [2.6, 4.66, 23.01], [3.23, 0.92, 23.0], [0.62, 4.67, 23.01], [5.18, 3.73, 24.6], [2.58, 1.86, 24.59], [3.21, 3.72, 24.64], [0.61, 1.87, 24.62], [5.19, 0.95, 26.22], [2.58, 4.61, 26.27], [3.22, 0.88, 26.18], [0.61, 4.69, 26.21], [5.21, 3.86, 27.83], [2.66, 1.66, 27.83], [3.2, 3.63, 27.86], [0.63, 1.95, 27.8], [2.95, 4.9, 41.1], [3.23, 2.11, 41.19], [0.44, 0.65, 41.14], [0.43, 3.56, 41.15], [1.52, 2.1, 38.97], [1.49, 4.9, 38.86], [4.11, 3.52, 38.9], [4.1, 0.69, 38.9], [0.01, 4.9, 36.65], [0.01, 2.1, 36.65], [2.61, 0.71, 36.65], [2.61, 3.49, 36.65], [3.73, 2.1, 34.38], [3.73, 4.9, 34.38], [1.13, 3.51, 34.38], [1.13, 0.69, 34.38], [2.23, 4.88, 32.08], [2.19, 2.08, 32.14], [4.83, 0.68, 32.19], [4.78, 3.42, 32.11], [0.73, 1.98, 29.73], [0.54, 4.84, 30.04], [3.18, 3.57, 29.71], [3.3, 0.75, 30.04]], "largest_force_eV_per_A": 0.015}, "notes_on_the_results": {"warnings": ["The Fermi level has reached r²SCAN's own conduction band, whose carriers hold it back, so the barriers are less sure. The edges are read just behind the relaxed atoms.", "A negative barrier's size isn't reliable, since the edges were corrected after the charge had settled, and the k-mesh misses the band's extremum. It means that there is little or no barrier, and that the other is about the gap."]}, "run_times": ["structure search with the learned potential PET-MAD and D3 (80 atoms): 214 s on 16 vCPUs (AMD EPYC).", "r²SCAN+rVV10 potentials and edges of a bulk crystal in our DFT code (4 atoms): 4 s on 16 vCPUs (AMD EPYC).", "HSE06 band edges of a bulk crystal in our DFT code (4 atoms): 13 s on 16 vCPUs (Intel Xeon).", "r²SCAN+rVV10 relaxation of a slab in our DFT code, 3 runs (24 to 80 atoms): 30 to 198 s each on 16 vCPUs (AMD EPYC, Intel Xeon).", "r²SCAN+rVV10 single point of a slab in our DFT code, 3 runs (24 to 80 atoms): 28 to 162 s each on 16 vCPUs (Intel Xeon)."]}